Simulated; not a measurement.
{"formula": "Y4MnOSe6", "space_group": "P6_3mc", "property": "orbital make-up of the electronic states", "method": {"name": "r²SCAN, with Löwdin's projections of the states", "program": "our DFT code", "known_error": "In our tests on 61 crystals, our DFT code and VASP agreed within 0.05 eV on a centre and 1 point on a share nine times in ten, but another choice of orbitals often changes a share by 10 to 60% of itself, and typically moves a centre by 0.1 eV, or by 0.3 for an early metal's d and 0.7 for a metal's p."}, "notes": ["Our DFT code projects the states on free atoms' orbitals, made orthogonal by Löwdin's method, and our own script averages over energy, so counts and shares are approximate.", "A shell's centre is the mean energy of the middle 80% of its filled states, over all its element's atoms, and its marks are the means around their 10% and 90% points. Its count includes its share of the bonds, so a formally empty shell has one too.", "What a shell has below the lowest energy that is counted, as in the 2s bands of N, O and F, is left out, so its count can be short.", "Energies are from the valence-band top, and states are counted down to −12 eV. A shell may have gaps between its marks, so its centre is a mean and needn't be a level. Weight in a distant band can pull a mark far out, and the centre too.", "The shares of the highest filled and the lowest empty state are means over any states that are degenerate with them. Those within 0.3 eV can differ, since a flatter band nearby can outweigh that state.", "The rest of the states lies in shells that aren't named, such as most elements' outer s, or in no orbital, as between the atoms. Most metals' empty p shells aren't projected on, so their neighbours' counts and shares take in part of that weight.", "The d shell of Y is wide enough to take in part of the neighbours' states, so its weight in the filled states can be too high.", "These states are calculated without spin–orbit coupling, which would split Se 4p.", "The remaining notes are on the crystal's structure and ground state.", "r²SCAN can choose the wrong magnetic order, or give one to a crystal that really has none."], "caution": "The crystal's structure or ground state is in some doubt; see the notes after the results.", "values": {"filled_shells": {"Y 4d": {"electrons_per_atom": 1.4, "centre_eV": -2.81, "lower_mark_eV": -4.8, "upper_mark_eV": -0.9}, "Mn 3d": {"electrons_per_atom": 5.3, "centre_eV": -2.91, "lower_mark_eV": -4.1, "upper_mark_eV": -1.0}, "O 2p": {"electrons_per_atom": 4.9, "centre_eV": -4.42, "lower_mark_eV": -5.0, "upper_mark_eV": -2.7}, "Se 4p": {"electrons_per_atom": 4.7, "centre_eV": -2.39, "lower_mark_eV": -4.3, "upper_mark_eV": -0.7}}, "shares_within_0.3_eV_of_the_valence_band_top_percent": {"Se 4p": 72, "Mn 3d": 16, "Y 4d": 8, "the rest": 3}, "shares_within_0.3_eV_of_the_conduction_band_bottom_percent": {"Mn 3d": 51, "Y 4d": 34, "Se 4p": 6, "O 2p": 1, "the rest": 9}, "shares_of_the_highest_filled_state_percent": {"Se 4p": 74, "Mn 3d": 15, "Y 4d": 8, "the rest": 3}, "shares_of_the_lowest_empty_state_percent": {"Mn 3d": 49, "Y 4d": 36, "Se 4p": 4, "O 2p": 1, "the rest": 10}}, "structure": {"cell": {"a": 9.405, "c": 6.833}, "sites": [["Y", "2b", "1/3", "2/3", 0], ["Y", "6c", 0.2026, 0.7974, 0.4498], ["Mn", "2a", 0, 0, 0.2888], ["O", "2b", "1/3", "2/3", 0.3309], ["Se", "6c", 0.1291, 0.8709, 0.0579], ["Se", "6c", 0.4664, 0.5336, 0.7351]], "relaxed_in": "r²SCAN", "starting_structure": "a guess, made by putting other elements into another crystal's structure, and relaxing or resizing it with learned potentials"}, "ground_state": {"method": "r²SCAN", "program": "our DFT code", "energy_above_hull_meV_per_atom": 62, "magnetic_order": "antiferromagnetic"}, "notes_on_the_results": {"notes": ["The remaining notes are on the crystal's structure and ground state.", "Without a U, the gap in r²SCAN of a compound with moments on an open d shell can be several times too narrow."]}, "run_times": {"this_property": ["Our DFT code, r²SCAN single point with density of states (48 atoms, 36 k-points, 192-point k-mesh for the density of states, spin-polarised): 14 min on 16 vCPUs (AMD EPYC)."]}}